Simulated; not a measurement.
{"property": "segregation of a dopant, solute or vacancy to a planar fault", "host": "C", "host_structure": "diamond-cubic", "fault": "intrinsic stacking fault on (1 1 1)", "guest": "interstitial H, at a charge of +1", "series": ["Interstitials at the intrinsic stacking fault on (1 1 1) in diamond-cubic C"], "definition": "A segregation energy is that of the cell with the guest at a site, less that with it at the reference, 11.3 Å from the fault's middle. A negative one means that the fault binds the guest. The cell has a uniform background of opposite charge, and no free carriers. The record is for this charge alone, which needn't be the stable one.", "method": "r²SCAN in VASP 6.6.1, with plane waves and PAW, in a fixed periodic cell of 264 sites, in which the faults lie 23 Å apart and the guest 8.7 Å from its images. The learned potential PET-MAD, which knows no charge, relaxed 24 starts, in the empty spheres and bonds near the fault and far from it. r²SCAN relaxed every atom from 13 starts, among them the potential's lowest forms, shaken and without symmetry. It took the PAW files C and H, and our own optimiser moved the atoms. Any Bader charges are critic2's, on VASP's grid, and any moments are within the PAW spheres. The plane waves had a cutoff of 500 eV, with Gaussian smearing of 0.01 eV, and energies are taken to zero width. The k-mesh was 3×3×1, shifted off Γ. Each final structure was run with and without spin, unless it had closed shells and a gap of over 0.4 eV, and the lower state kept. HSE06 and PBEsol repeated the main sites as single points on r²SCAN's structures, at 500 and 500 eV. The structures were scaled by 0.998 for PBEsol, which brings the pure host to that functional's own volume. HSE06 began from r²SCAN's spin, at the one k-point (¼, ¼, ¼) and with a coarser grid for the orbitals, and its energies add r²SCAN's change from those to its own mesh and grid. There is no spin–orbit coupling, and no vibration or temperature. Neighbours are listed out to 1.88 Å, or to 1.22 times the nearest one's distance if that is more. The clean fault's and the perfect crystal's values are from smaller cells, with their own meshes and cutoffs. VASP's warning BRMIX is harmless where it comes from starting a charged cell with neutral atoms' densities.", "known_errors": "No segregation energy has been checked against a measurement. Wider or longer cells moved ten guests' energies by 0.003 eV (3%) on average, and at most by 0.019. A search with about three times the starts, and harder shakes, changed one of 32 cases drawn at random by over 0.01 eV: an interstitial H, by 0.08. None of those guests had a lone pair. Any checks and tests that are quoted were made in another program, our DFT code, on like cells. On 33 cases in semiconductors, the two programs' segregation energies differed on average by 0.005 eV (2%) in r²SCAN and 0.004 (2%) in HSE06, and at most by 0.04 of 1.5 eV.", "doubts": ["Some of these results are doubtful; see the notes after them."], "segregation_energy_on_the_lowest_site_found_in_the_fault's_own_layers_eV": {"r2SCAN": -0.194, "HSE06": -0.187, "PBEsol": -0.185}, "agreement": "The methods agree on the sign. They span 0.009, or 5% of their mean size.", "sites": [{"height_ang": 0.05, "segregation_energy_eV": {"r2SCAN": -0.074}, "r2SCAN": {"neighbours_ang": "2 C at 1.135, 1 C at 1.747, 1 C at 1.791", "bader_charge_e": -0.1, "gap_on_a_mesh_that_misses_the_band_edges_eV": 1.03}}, {"height_ang": 1.04, "segregation_energy_eV": {"r2SCAN": -0.194, "HSE06": -0.187, "PBEsol": -0.185}, "r2SCAN": {"neighbours_ang": "1 C at 1.132, 1 C at 1.138, 2 C at 1.746", "bader_charge_e": -0.1, "gap_on_a_mesh_that_misses_the_band_edges_eV": 1.44}}, {"height_ang": -1.91, "segregation_energy_eV": {"r2SCAN": -0.018}, "r2SCAN": {"neighbours_ang": "1 C at 1.131, 1 C at 1.139, 1 C at 1.711, 1 C at 1.847", "bader_charge_e": -0.1, "gap_on_a_mesh_that_misses_the_band_edges_eV": 1.2}}, {"height_ang": -3.11, "segregation_energy_eV": {"r2SCAN": 0.031}, "r2SCAN": {"neighbours_ang": "1 C at 1.131, 1 C at 1.138, 1 C at 1.726, 1 C at 1.786", "bader_charge_e": -0.1, "gap_on_a_mesh_that_misses_the_band_edges_eV": 1.55}}, {"height_ang": -4.37, "segregation_energy_eV": {"r2SCAN": 0.048}, "r2SCAN": {"neighbours_ang": "2 C at 1.132, 1 C at 1.695, 1 C at 1.874", "bader_charge_e": -0.1, "gap_on_a_mesh_that_misses_the_band_edges_eV": 1.36}}, {"height_ang": 4.58, "segregation_energy_eV": {"r2SCAN": 0.042}, "r2SCAN": {"neighbours_ang": "1 C at 1.130, 1 C at 1.138, 1 C at 1.705, 1 C at 1.841", "bader_charge_e": -0.1, "gap_on_a_mesh_that_misses_the_band_edges_eV": 1.37}}, {"height_ang": -8.55, "segregation_energy_eV": {"r2SCAN": 0.054}, "r2SCAN": {"neighbours_ang": "2 C at 1.134, 1 C at 1.704, 1 C at 1.822", "bader_charge_e": -0.1, "gap_on_a_mesh_that_misses_the_band_edges_eV": 1.27}}, {"height_ang": -9.28, "segregation_energy_eV": {"r2SCAN": 0.0}, "r2SCAN": {"neighbours_ang": "2 C at 1.131, 1 C at 1.725, 1 C at 1.875", "bader_charge_e": -0.1, "gap_on_a_mesh_that_misses_the_band_edges_eV": 1.2}}, {"height_ang": 10.64, "segregation_energy_eV": {"r2SCAN": 0.054}, "r2SCAN": {"neighbours_ang": "2 C at 1.132, 1 C at 1.719, 1 C at 1.795", "bader_charge_e": -0.1, "gap_on_a_mesh_that_misses_the_band_edges_eV": 1.23}}, {"height_ang": 11.34, "role": "the reference", "stands_at_eV": 0.0, "r2SCAN": {"neighbours_ang": "2 C at 1.131, 1 C at 1.757, 1 C at 1.788", "bader_charge_e": -0.1, "gap_on_a_mesh_that_misses_the_band_edges_eV": 1.18}}], "clean_fault_r2SCAN": {"energy_mJ_per_m2": 287, "expansion_along_the_normal_ang": 0.058, "volume_for_each_site_ang3": 5.66}, "perfect_crystal_r2SCAN": {"space_group": "Fd-3m (227)", "unstrained_cell_to_which_the_indices_refer": {"a_ang": 3.561, "b_ang": 3.561, "c_ang": 3.561, "alpha": 90.0, "beta": 90.0, "gamma": 90.0}, "bulk_modulus_at_fixed_shape_and_sites_GPa": 452, "unstrained_gap_on_its_own_denser_mesh_eV": 4.36}, "structures_r2SCAN": {"about": "The atoms are those nearest the guest, in Å from it, with z along the fault's normal.", "cell_ang": [[7.554, -4.361, 0.0], [0.0, 8.722, 0.0], [0.0, 0.0, 22.672]], "at_a_height_of_1.04_ang": ["H 0.000 0.000 0.000", "C -0.373 0.196 -1.051", "C -0.373 0.196 1.057", "C 0.922 -0.552 1.374", "C 0.922 -0.551 -1.379", "C -0.362 1.661 1.340", "C -0.362 1.661 -1.344", "C -1.636 -0.546 1.338", "C -1.636 -0.546 -1.343", "C 2.155 0.191 0.791", "C 2.155 0.191 -0.792", "C 0.895 -1.990 -0.792", "C 0.895 -1.990 0.791", "C 0.901 2.365 -0.788", "C 0.901 2.365 0.786", "C -1.614 -1.991 -0.787", "C -1.614 -1.992 0.786"], "at_the_reference": ["H 0.000 0.000 0.000", "C -0.184 -0.395 -1.044", "C -0.179 -0.399 1.043", "C -0.180 1.093 1.363", "C 1.106 0.350 -1.361", "C -1.455 0.346 -1.341", "C 1.096 -1.126 1.335", "C 1.076 1.792 -0.782", "C 1.084 1.788 0.782", "C -1.451 -1.123 1.319", "C -0.177 -1.859 -1.318", "C -1.428 1.790 -0.777", "C -1.439 1.788 0.782", "C 2.334 -0.382 0.775", "C 2.337 -0.392 -0.783", "C -2.692 -0.381 0.772", "C -2.694 -0.392 -0.780", "C -0.177 2.522 -1.294"]}, "notes_on_the_results": {"doubts": ["A relaxation ended before it had converged."]}, "run_times": ["r²SCAN relaxation of the perfect crystal, in VASP (2 atoms): 87 s on 16 vCPUs (AMD EPYC).", "r²SCAN relaxation of a fault, with single points of it and of the perfect crystal, in VASP (22 atoms): 213 s on 32 vCPUs (AMD EPYC).", "a search of a guest's sites and forms on the learned potential PET-MAD (264 atoms): 354 s on 16 vCPUs (Intel Xeon).", "r²SCAN runs of the wide cell without a guest, in VASP, 2 runs (264 atoms): 753 to 15,160 s each on 32 vCPUs (AMD EPYC).", "r²SCAN relaxation and single point of a guest at one site, in VASP, 13 runs (265 atoms): 7,058 to 20,096 s each on 32 vCPUs (AMD EPYC, Intel Xeon).", "HSE06 single points on r²SCAN's structures, in VASP, 2 runs (265 atoms): 1,866 to 2,211 s each on 32 vCPUs (AMD EPYC, Intel Xeon).", "PBEsol search for the perfect crystal's volume, in VASP (2 atoms): 15 s on 16 vCPUs (AMD EPYC).", "PBEsol single points on r²SCAN's structures, in VASP, 2 runs (265 atoms): 398 to 831 s each on 32 vCPUs (AMD EPYC)."]}